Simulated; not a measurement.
{"material": "F-43m AlAs(110) on F-43m BN(110)", "family": "junctions of semiconductors and insulators", "design": {"substrate": "BN F-43m", "film": "AlAs", "fit": 1}, "method": "One abrupt interface between two stoichiometric slabs in vacuum, at 0 K, with the film strained to the substrate. Indices are on the axes of each space group's standard setting. Each crystal was relaxed beforehand in r²SCAN+rVV10 in VASP. The learned potential PET-MAD ranked its faces and endings, and with D3 chose the arrangement, and but for magnetic metals and some other magnets set the film's thinning and inner displacements and each slab's far face, which DFT holds as they are. r²SCAN+rVV10 in our DFT code (PAW, 480 eV, dipole correction) relaxed up to 6 Å on each side of the interface, and the same atoms of each slab alone, for up to three pairs of endings. The values are those of the pair with the highest work of separation less the cost of its two cuts, which is the potential's less what the bare slabs gain in DFT. Band edges are those of the unstrained bulk crystals in HSE06, plus any spin–orbit shift from r²SCAN in VASP, lined up by the atoms' potentials in each slab's middle, and followed to the interface along any field there.", "check_against_measurements": {"summary": "The valence offsets were compared with published measurements on 103 pairs, whatever face was measured, and the conduction offsets on 40, many of them derived from measured gaps. They were 0.91 and 0.93 eV off (root mean square). Half of the valence offsets were within 0.38 eV, but 19 missed by over 1 eV, and the worst by 3.9 eV. Sorted afterwards, those with a face that is said to be made neutral by a partly filled plane, or with a warning of a field, did no better than predicting no change, and those with a gap of over 6 eV were about 1.2 eV off. The work and the dipole are unchecked. About a fifth of the library was added after this comparison: most of its magnets, ordered alloys and semimetals, every crystal of over 24 atoms, and those with Pr, Nd or a noble gas.", "properties": {"valence offset": {"bar": "missed, with a mean error in a change of 0.92 eV, against a bar of 0.35 and 1.76 for predicting no change", "least_change_taken_as_resolved": "0.95 eV"}, "conduction offset": {"bar": "missed, with a mean error in a change of 0.70 eV, against a bar of 0.35 and 1.42 for predicting no change", "least_change_taken_as_resolved": "0.95 eV"}}}, "known_limit": "Our DFT code often warns that a k-mesh, which is shifted off Γ, lacks the crystal's symmetry. For 107 bulk crystals with that warning, the HSE06 gaps were within 0.1 eV of VASP's. Its effect on the slabs is untested.", "warnings": ["Nothing tests how far the two crystals would react in time, or whether this interface could be grown. Other faces, endings or oxygen contents can give very different values."], "substrate": {"formula": "BN", "space_group": "F-43m", "lattice_lengths_A": [3.611, 3.611, 3.611], "face": "(110)", "cells_in_the_ending": 1, "outer_planes_before_relaxing": "BN, BN at 1.3 Å, BN at 2.6 Å", "on_the_relaxed_bare_face": "each element's outermost atom lies at a depth of 0.0 Å for N and 0.2 Å for B", "hse06_gap_eV": 5.79, "r2scan_rvv10_gap_without_spin_orbit_coupling_eV": 4.96, "spin_orbit_coupling_included": false, "bare_ionisation_energy_eV": 7.94, "bare_electron_affinity_eV": 2.15}, "film": {"formula": "AlAs", "space_group": "F-43m", "lattice_lengths_A": [5.667, 5.667, 5.667], "face": "(110)", "cells_in_the_ending": 1, "outer_planes_before_relaxing": "AlAs, AlAs at 2.0 Å", "on_the_relaxed_bare_face": "each element's outermost atom lies at a depth of 0.0 Å for As and 0.6 Å for Al", "note": "The lattice lengths are the unstrained crystal's, and the bare levels the strained film's.", "hse06_gap_eV": 1.98, "r2scan_rvv10_gap_without_spin_orbit_coupling_eV": 1.76, "spin_orbit_coupling_included": true, "bare_ionisation_energy_eV": 5.92, "bare_electron_affinity_eV": 3.94}, "fit": "3 cells of AlAs(110) on 8 of BN(110), with [1-1-2] along [001], in 73.7 Å² and 230 atoms; the film is strained by +4.0% and +4.0% in the plane and −1.9% along its normal", "values": {"valence_offset_eV": 1.85, "conduction_offset_eV": -1.96, "work_of_separation_J_per_m2": 0.33, "shortest_distance_across_A": 1.96, "interface_dipole_eV": -0.17, "alignment": "straddling (type I), with the lower conduction edge in AlAs and the higher valence edge in AlAs"}, "standard_errors": {}, "definitions": {"valence_offset_eV": "The film's valence edge less the substrate's.", "conduction_offset_eV": "The film's conduction edge less the substrate's.", "work_of_separation_J_per_m2": "The energy to part the interface into two relaxed slabs, with the film still strained.", "shortest_distance_across_A": "The shortest distance between an atom of the substrate and one of the film.", "interface_dipole_eV": "How far joining raises the film's levels against the substrate's, from where a common vacuum level puts them."}, "search": ["the learned potential PET-MAD, with D3's dispersion, relaxed 32 placings, and has a work of separation of 0.33 J/m² for this one", "BN ends, before relaxing and in one cell of its face, in BN, BN at 1.3 Å, BN at 2.6 Å", "AlAs ends, before relaxing and in one cell of its face, in AlAs, AlAs at 2.0 Å"], "other_endings": [], "bonding": "shortest distance across 1.96 Å (Al–N, the film's atom first); contacts within 1.17 times their covalent radii and 0.7 Å of both atoms' shortest: Al–N 2.7 per nm² at 1.96–2.03 Å, As–N 1.4 per nm² at 2.07 Å, Al–B 1.4 per nm² at 2.13 Å, As–B 2.7 per nm² at 2.15–2.19 Å", "structure": {"cell_A": [[0.0, 7.221, 0.0], [-10.212, 0.0, 0.0], [0.0, 0.0, 44.8]], "symbols": "B N B N B N B N B N B N B N B N B N B N B N B N B N B N B N B N B N B N B N B N B N B N B N B N B N B N B N B N B N B N B N B N B N B N B N B N B N B N B N B N B N B N B N B N B N B N B N B N B N B N B N B N B N B N B N B N B N B N B N B N B N B N B N B N B N B N B N B N B N B N B N B N B N B N B N B N B N B N B N B N B N B N B N B N B N B N B N B N Al As Al As Al As Al As Al As Al As Al As Al As Al As Al As Al As Al As Al As Al As Al As Al As Al As Al As Al As Al As Al As Al As Al As Al As Al As Al As Al As", "substrate_atoms": 176, "positions_from_the_learned_potential_A": [[-7.66, 3.42, 7.45], [-6.38, 2.76, 7.23], [-6.38, 1.8, 8.45], [-7.66, 0.92, 8.47], [-7.66, 7.22, 9.79], [-6.38, 2.71, 9.77], [-6.38, 1.81, 11.04], [-7.66, 0.9, 11.04], [-7.66, 3.61, 12.32], [-6.38, 2.71, 12.32], [-6.38, 1.81, 13.6], [-7.66, 0.9, 13.6], [-7.66, 0.0, 14.87], [-6.38, 2.71, 14.87], [-6.38, 1.81, 16.15], [-7.66, 0.9, 16.15], [-7.66, 7.22, 17.38], [-6.38, 2.7, 17.44], [-6.37, 1.77, 18.7], [-7.64, 0.93, 18.71], [-7.68, 7.09, 19.71], [-6.36, 2.79, 19.97], [-7.66, 7.03, 7.45], [-6.38, 6.38, 7.23], [-6.38, 5.41, 8.45], [-7.66, 4.53, 8.47], [-7.66, 3.61, 9.79], [-6.38, 6.32, 9.77], [-6.38, 5.42, 11.04], [-7.66, 4.51, 11.04], [-7.66, 7.22, 12.32], [-6.38, 6.32, 12.32], [-6.38, 5.42, 13.6], [-7.66, 4.51, 13.6], [-7.66, 3.61, 14.87], [-6.38, 6.32, 14.87], [-6.38, 5.42, 16.15], [-7.66, 4.51, 16.15], [-7.67, 3.6, 17.38], [-6.38, 6.32, 17.43], [-6.4, 5.4, 18.67], [-7.67, 4.54, 18.72], [-7.7, 3.44, 19.75], [-6.45, 6.33, 20.06], [-5.11, 3.42, 7.45], [-3.83, 2.76, 7.23], [-3.83, 1.8, 8.45], [-5.11, 0.92, 8.47], [-5.11, 7.22, 9.79], [-3.83, 2.71, 9.77], [-3.83, 1.81, 11.04], [-5.11, 0.9, 11.04], [-5.11, 3.61, 12.32], [-3.83, 2.71, 12.32], [-3.83, 1.81, 13.6], [-5.11, 0.9, 13.6], [-5.11, 0.0, 14.87], [-3.83, 2.71, 14.87], [-3.83, 1.81, 16.15], [-5.11, 0.9, 16.15], [-5.1, 7.21, 17.39], [-3.83, 2.7, 17.45], [-3.82, 1.77, 18.71], [-5.11, 0.9, 18.77], [-5.11, 6.97, 19.78], [-3.82, 2.86, 20.04], [-5.11, 7.03, 7.45], [-3.83, 6.38, 7.23], [-3.83, 5.41, 8.45], [-5.11, 4.53, 8.47], [-5.11, 3.61, 9.79], [-3.83, 6.32, 9.77], [-3.83, 5.42, 11.04], [-5.11, 4.51, 11.04], [-5.11, 7.22, 12.32], [-3.83, 6.32, 12.32], [-3.83, 5.42, 13.6], [-5.11, 4.51, 13.6], [-5.11, 3.61, 14.87], [-3.83, 6.32, 14.87], [-3.83, 5.42, 16.15], [-5.11, 4.51, 16.15], [-5.1, 3.6, 17.37], [-3.83, 6.33, 17.4], [-3.82, 5.43, 18.69], [-5.11, 4.54, 18.68], [-5.09, 3.51, 19.7], [-3.88, 6.28, 19.92], [-2.55, 3.42, 7.45], [-1.28, 2.76, 7.23], [-1.28, 1.8, 8.45], [-2.55, 0.92, 8.47], [-2.55, 7.22, 9.79], [-1.28, 2.71, 9.77], [-1.28, 1.81, 11.04], [-2.55, 0.9, 11.04], [-2.55, 3.61, 12.32], [-1.28, 2.71, 12.32], [-1.28, 1.81, 13.6], [-2.55, 0.9, 13.6], [-2.55, 0.0, 14.87], [-1.28, 2.71, 14.87], [-1.28, 1.81, 16.15], [-2.55, 0.9, 16.15], [-2.55, 0.01, 17.43], [-1.28, 2.72, 17.43], [-1.29, 1.84, 18.76], [-2.57, 0.93, 18.78], [-2.62, 7.12, 20.05], [-1.28, 2.8, 19.99], [-2.55, 7.03, 7.45], [-1.28, 6.38, 7.23], [-1.28, 5.41, 8.45], [-2.55, 4.53, 8.47], [-2.55, 3.61, 9.79], [-1.28, 6.32, 9.77], [-1.28, 5.42, 11.04], [-2.55, 4.51, 11.04], [-2.55, 7.22, 12.32], [-1.28, 6.32, 12.32], [-1.28, 5.42, 13.6], [-2.55, 4.51, 13.6], [-2.55, 3.61, 14.87], [-1.28, 6.32, 14.87], [-1.28, 5.42, 16.15], [-2.55, 4.51, 16.15], [-2.54, 3.62, 17.39], [-1.27, 6.33, 17.44], [-1.24, 5.43, 18.73], [-2.54, 4.56, 18.72], [-2.49, 3.49, 19.73], [-1.24, 6.41, 20.0], [-0.0, 3.42, 7.45], [-8.94, 2.76, 7.23], [-8.94, 1.8, 8.45], [-0.0, 0.92, 8.47], [-10.21, 7.22, 9.79], [-8.94, 2.71, 9.77], [-8.94, 1.81, 11.04], [-10.21, 0.9, 11.04], [0.0, 3.61, 12.32], [-8.94, 2.71, 12.32], [-8.94, 1.81, 13.6], [-10.21, 0.9, 13.6], [-10.21, 0.0, 14.87], [-8.94, 2.71, 14.87], [-8.94, 1.81, 16.15], [0.0, 0.9, 16.15], [-0.01, 0.01, 17.38], [-8.94, 2.71, 17.41], [-8.94, 1.83, 18.7], [-0.01, 0.97, 18.69], [-10.21, 7.12, 19.67], [-8.91, 2.7, 19.91], [-0.0, 7.03, 7.45], [-8.94, 6.38, 7.23], [-8.94, 5.41, 8.45], [-0.0, 4.53, 8.47], [-10.21, 3.61, 9.79], [-8.94, 6.32, 9.77], [-8.94, 5.42, 11.04], [-10.21, 4.51, 11.04], [0.0, 7.22, 12.32], [-8.94, 6.32, 12.32], [-8.94, 5.42, 13.6], [-10.21, 4.51, 13.6], [-10.21, 3.61, 14.87], [-8.94, 6.32, 14.87], [-8.94, 5.42, 16.15], [0.0, 4.51, 16.15], [-0.0, 3.62, 17.43], [-8.93, 6.33, 17.41], [-8.95, 5.42, 18.69], [-10.2, 4.54, 18.74], [-10.17, 3.55, 20.02], [-8.94, 6.46, 19.92], [-0.63, 6.93, 36.93], [-9.8, 4.79, 37.57], [-0.38, 3.67, 35.53], [-9.72, 1.3, 35.47], [-0.39, 0.04, 33.49], [-9.74, 4.88, 33.51], [-0.38, 3.66, 31.53], [-9.72, 1.29, 31.53], [-0.38, 0.05, 29.57], [-9.72, 4.9, 29.57], [-0.38, 3.66, 27.6], [-9.72, 1.29, 27.6], [-0.36, 7.21, 25.65], [-9.71, 4.82, 25.64], [-0.35, 3.41, 23.79], [-9.73, 1.06, 23.58], [-0.64, 6.61, 21.98], [-9.69, 4.55, 21.9], [-4.04, 2.12, 36.93], [-2.99, 7.2, 37.57], [-3.78, 6.08, 35.53], [-2.91, 3.7, 35.47], [-3.79, 2.45, 33.49], [-2.93, 0.06, 33.51], [-3.79, 6.07, 31.53], [-2.91, 3.69, 31.53], [-3.79, 2.46, 29.57], [-2.91, 0.08, 29.57], [-3.79, 6.07, 27.6], [-2.91, 3.69, 27.6], [-3.77, 2.49, 25.63], [-2.9, 0.12, 25.68], [-3.8, 6.16, 23.72], [-2.86, 3.85, 23.72], [-3.8, 2.51, 21.97], [-2.79, 0.41, 22.1], [-7.44, 4.52, 36.93], [-6.4, 2.39, 37.57], [-7.19, 1.26, 35.53], [-6.31, 6.11, 35.47], [-7.2, 4.86, 33.49], [-6.33, 2.47, 33.51], [-7.19, 1.26, 31.53], [-6.32, 6.1, 31.53], [-7.19, 4.87, 29.57], [-6.32, 2.49, 29.57], [-7.19, 1.26, 27.6], [-6.32, 6.1, 27.6], [-7.23, 4.88, 25.67], [-6.31, 2.55, 25.58], [-7.32, 1.22, 23.77], [-6.3, 6.21, 23.75], [-7.24, 5.17, 21.8], [-6.27, 2.75, 22.07]], "relaxed_positions_A": [[-7.66, 3.42, 7.45], [-6.38, 2.76, 7.23], [-6.38, 1.8, 8.45], [-7.66, 0.92, 8.47], [-7.66, 7.22, 9.79], [-6.38, 2.71, 9.77], [-6.38, 1.81, 11.04], [-7.66, 0.9, 11.04], [-7.66, 3.61, 12.32], [-6.38, 2.71, 12.32], [-6.38, 1.81, 13.6], [-7.66, 0.9, 13.6], [-7.66, 0.0, 14.87], [-6.38, 2.71, 14.87], [-6.38, 1.81, 16.15], [-7.66, 0.9, 16.15], [-7.66, 7.22, 17.4], [-6.38, 2.7, 17.43], [-6.38, 1.79, 18.73], [-7.64, 0.93, 18.7], [-7.66, 7.07, 19.72], [-6.35, 2.75, 19.98], [-7.66, 7.03, 7.45], [-6.38, 6.38, 7.23], [-6.38, 5.41, 8.45], [-7.66, 4.53, 8.47], [-7.66, 3.61, 9.79], [-6.38, 6.32, 9.77], [-6.38, 5.42, 11.04], [-7.66, 4.51, 11.04], [-7.66, 7.22, 12.32], [-6.38, 6.32, 12.32], [-6.38, 5.42, 13.6], [-7.66, 4.51, 13.6], [-7.66, 3.61, 14.87], [-6.38, 6.32, 14.87], [-6.38, 5.42, 16.15], [-7.66, 4.51, 16.15], [-7.68, 3.61, 17.43], [-6.38, 6.31, 17.41], [-6.42, 5.39, 18.71], [-7.67, 4.52, 18.68], [-7.71, 3.59, 19.99], [-6.42, 6.35, 19.97], [-5.11, 3.42, 7.45], [-3.83, 2.76, 7.23], [-3.83, 1.8, 8.45], [-5.11, 0.92, 8.47], [-5.11, 7.22, 9.79], [-3.83, 2.71, 9.77], [-3.83, 1.81, 11.04], [-5.11, 0.9, 11.04], [-5.11, 3.61, 12.32], [-3.83, 2.71, 12.32], [-3.83, 1.81, 13.6], [-5.11, 0.9, 13.6], [-5.11, 0.0, 14.87], [-3.83, 2.71, 14.87], [-3.83, 1.81, 16.15], [-5.11, 0.9, 16.15], [-5.1, 7.2, 17.4], [-3.83, 2.7, 17.44], [-3.82, 1.76, 18.72], [-5.11, 0.9, 18.74], [-5.12, 6.97, 19.75], [-3.83, 2.83, 20.06], [-5.11, 7.03, 7.45], [-3.83, 6.38, 7.23], [-3.83, 5.41, 8.45], [-5.11, 4.53, 8.47], [-5.11, 3.61, 9.79], [-3.83, 6.32, 9.77], [-3.83, 5.42, 11.04], [-5.11, 4.51, 11.04], [-5.11, 7.22, 12.32], [-3.83, 6.32, 12.32], [-3.83, 5.42, 13.6], [-5.11, 4.51, 13.6], [-5.11, 3.61, 14.87], [-3.83, 6.32, 14.87], [-3.83, 5.42, 16.15], [-5.11, 4.51, 16.15], [-5.12, 3.59, 17.39], [-3.83, 6.31, 17.41], [-3.83, 5.4, 18.71], [-5.12, 4.5, 18.69], [-5.1, 3.47, 19.73], [-3.88, 6.27, 19.91], [-2.55, 3.42, 7.45], [-1.28, 2.76, 7.23], [-1.28, 1.8, 8.45], [-2.55, 0.92, 8.47], [-2.55, 7.22, 9.79], [-1.28, 2.71, 9.77], [-1.28, 1.81, 11.04], [-2.55, 0.9, 11.04], [-2.55, 3.61, 12.32], [-1.28, 2.71, 12.32], [-1.28, 1.81, 13.6], [-2.55, 0.9, 13.6], [-2.55, 0.0, 14.87], [-1.28, 2.71, 14.87], [-1.28, 1.81, 16.15], [-2.55, 0.9, 16.15], [-2.56, -0.0, 17.44], [-1.28, 2.7, 17.42], [-1.3, 1.81, 18.76], [-2.58, 0.91, 18.76], [-2.63, 7.11, 20.03], [-1.31, 2.73, 19.99], [-2.55, 7.03, 7.45], [-1.28, 6.38, 7.23], [-1.28, 5.41, 8.45], [-2.55, 4.53, 8.47], [-2.55, 3.61, 9.79], [-1.28, 6.32, 9.77], [-1.28, 5.42, 11.04], [-2.55, 4.51, 11.04], [-2.55, 7.22, 12.32], [-1.28, 6.32, 12.32], [-1.28, 5.42, 13.6], [-2.55, 4.51, 13.6], [-2.55, 3.61, 14.87], [-1.28, 6.32, 14.87], [-1.28, 5.42, 16.15], [-2.55, 4.51, 16.15], [-2.53, 3.6, 17.41], [-1.28, 6.32, 17.44], [-1.24, 5.41, 18.75], [-2.54, 4.53, 18.73], [-2.5, 3.45, 19.76], [-1.23, 6.42, 20.02], [-0.0, 3.42, 7.45], [-8.94, 2.76, 7.23], [-8.94, 1.8, 8.45], [-0.0, 0.92, 8.47], [-10.21, 7.22, 9.79], [-8.94, 2.71, 9.77], [-8.94, 1.81, 11.04], [-10.21, 0.9, 11.04], [0.0, 3.61, 12.32], [-8.94, 2.71, 12.32], [-8.94, 1.81, 13.6], [-10.21, 0.9, 13.6], [-10.21, 0.0, 14.87], [-8.94, 2.71, 14.87], [-8.94, 1.81, 16.15], [0.0, 0.9, 16.15], [-0.0, 0.0, 17.4], [-8.94, 2.71, 17.41], [-8.93, 1.85, 18.75], [-0.0, 0.94, 18.69], [-10.18, 7.1, 19.69], [-8.93, 2.7, 19.95], [-0.0, 7.03, 7.45], [-8.94, 6.38, 7.23], [-8.94, 5.41, 8.45], [-0.0, 4.53, 8.47], [-10.21, 3.61, 9.79], [-8.94, 6.32, 9.77], [-8.94, 5.42, 11.04], [-10.21, 4.51, 11.04], [0.0, 7.22, 12.32], [-8.94, 6.32, 12.32], [-8.94, 5.42, 13.6], [-10.21, 4.51, 13.6], [-10.21, 3.61, 14.87], [-8.94, 6.32, 14.87], [-8.94, 5.42, 16.15], [0.0, 4.51, 16.15], [0.0, 3.61, 17.45], [-8.94, 6.32, 17.41], [-8.94, 5.39, 18.72], [-10.2, 4.53, 18.74], [-10.19, 3.48, 20.06], [-8.93, 6.43, 19.95], [-0.85, 6.66, 36.93], [-10.02, 4.52, 37.57], [-0.59, 3.39, 35.53], [-9.93, 1.02, 35.46], [-0.6, -0.23, 33.48], [-9.95, 4.6, 33.5], [-0.6, 3.39, 31.53], [-9.94, 1.01, 31.53], [-0.6, -0.22, 29.57], [-9.94, 4.62, 29.56], [-0.6, 3.39, 27.6], [-9.94, 1.01, 27.6], [-0.58, 6.95, 25.63], [-9.93, 4.57, 25.67], [-0.65, 3.18, 23.84], [-9.9, 0.87, 23.61], [-0.74, 6.48, 21.99], [-10.0, 4.35, 22.01], [-4.25, 1.84, 36.93], [-3.21, 6.93, 37.57], [-4.0, 5.8, 35.53], [-3.12, 3.43, 35.46], [-4.01, 2.18, 33.48], [-3.14, -0.21, 33.5], [-4.0, 5.8, 31.53], [-3.13, 3.42, 31.53], [-4.0, 2.19, 29.57], [-3.13, -0.19, 29.56], [-4.0, 5.8, 27.6], [-3.13, 3.42, 27.6], [-4.02, 2.22, 25.64], [-3.13, -0.14, 25.67], [-4.04, 5.93, 23.69], [-3.1, 3.62, 23.8], [-3.9, 2.32, 21.96], [-2.88, 0.24, 22.17], [-7.66, 4.25, 36.93], [-6.61, 2.11, 37.57], [-7.4, 0.99, 35.53], [-6.53, 5.84, 35.46], [-7.41, 4.58, 33.48], [-6.55, 2.2, 33.5], [-7.41, 0.98, 31.53], [-6.53, 5.83, 31.53], [-7.41, 4.59, 29.57], [-6.53, 2.22, 29.56], [-7.41, 0.98, 27.6], [-6.53, 5.83, 27.6], [-7.42, 4.6, 25.63], [-6.53, 2.23, 25.59], [-7.45, 0.91, 23.69], [-6.54, 5.86, 23.67], [-7.6, 4.73, 21.78], [-6.32, 2.43, 22.03]], "largest_force_eV_per_A": 0.07}, "run_times": ["structure search with the learned potential PET-MAD and D3 (230 atoms): 861 s on 16 vCPUs (AMD EPYC).", "r²SCAN+rVV10 potentials and edges of a bulk crystal in our DFT code, 2 runs (2 atoms): 4 to 5 s each on 16 vCPUs (AMD EPYC).", "HSE06 band edges of a bulk crystal in our DFT code, 2 runs (2 atoms): 6 s each on 16 vCPUs (AMD EPYC).", "r²SCAN+rVV10 relaxation of a slab in our DFT code, 4 runs (54 to 230 atoms): 35 to 777 s each on 16 vCPUs (AMD EPYC).", "r²SCAN+rVV10 single point of a slab in our DFT code, 3 runs (54 to 230 atoms): 24 to 136 s each on 16 vCPUs (AMD EPYC)."]}